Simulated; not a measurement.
{"series": "Competing phases: perovskite ATiO₃ with 1 Zr for Ti in 8 formula units, stress-free", "what_changes": "A", "about": "These values are gathered from the members' own records, and the series may have further members that aren't given here. A pair of members is compared in the methods that have both. The methods disagree on it if two put it in opposite orders, each by more than any stated margin, and it's otherwise too close to tell if one is within that margin. Signs are counted likewise. A percentage is null where the mean size is within the margin. Agreement between methods doesn't show that they're right.", "quantities": [{"quantity": "its energy over the compounds into which it could split, in meV per formula unit", "methods_and_checks": ["DFT in VASP at 0 K, in small ordered cells, from structures that the learned potential PET-MAD proposed. Each functional has its own relaxations, but for HSE06, which is on the r²SCAN+rVV10 structures. For such cells it has no check against measurements. A doped cell is one arrangement in one shape of cell, either of which can decide the sign of a change."], "members": [{"member": "Ba", "r²SCAN+rVV10": 5.0, "PBEsol": 7.2, "LDA": 12.9, "HSE06": 1.3}, {"member": "Ca", "r²SCAN+rVV10": 43.6, "PBEsol": 38.8, "LDA": 44.4, "HSE06": 37.5}, {"member": "Pb", "note": "The functionals end in different forms of the perovskite cell, whose framework's bonds number 47 in r²SCAN+rVV10, 45 in PBEsol and 48 in the LDA.", "r²SCAN+rVV10": 23.3, "PBEsol": 23.5, "LDA": 26.4, "HSE06": 24.6}, {"member": "Sr", "r²SCAN+rVV10": 44.7, "PBEsol": 38.6, "LDA": 46.7, "HSE06": 41.7}], "agreement": {"margin": 1.5, "all methods": {"on_each_member's_sign": {"agree": 3, "disagree": 0, "too_close_to_tell": 1}, "on_each_pair's_order": {"agree": 5, "disagree": 0, "too_close_to_tell": 1}}, "PBEsol against r²SCAN+rVV10": {"on_each_member's_sign": {"agree": 4, "disagree": 0}, "on_each_pair's_order": {"agree": 5, "disagree": 0, "too_close_to_tell": 1}, "mean_difference": -2.13, "mean_absolute_difference_as_percent_of_the_mean_size": 11.4, "mean_absolute_difference_in_changes_between_members_as_percent_of_their_mean_size": 21.4}, "LDA against r²SCAN+rVV10": {"on_each_member's_sign": {"agree": 4, "disagree": 0}, "on_each_pair's_order": {"agree": 5, "disagree": 0, "too_close_to_tell": 1}, "mean_difference": 3.45, "mean_absolute_difference_as_percent_of_the_mean_size": 11.8, "mean_absolute_difference_in_changes_between_members_as_percent_of_their_mean_size": 16.1}, "HSE06 against r²SCAN+rVV10": {"on_each_member's_sign": {"agree": 3, "disagree": 0, "too_close_to_tell": 1}, "on_each_pair's_order": {"agree": 5, "disagree": 0, "too_close_to_tell": 1}, "mean_difference": -2.88, "mean_absolute_difference_as_percent_of_the_mean_size": 12.1, "mean_absolute_difference_in_changes_between_members_as_percent_of_their_mean_size": 16.4}}}]}